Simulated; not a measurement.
{"title": "Diffusion of W through TiB₂, as an interstitial", "series": ["Guests in TiB₂, between the sites", "W in conducting borides, oxides and phosphides, between the sites"], "method": "Plane-wave PAW DFT in our DFT code, in a neutral periodic cell of the ideal crystal, of fixed size, at 0 K, with no zero-point energy or spin–orbit coupling. The learned potential PET-OMat-S 1.0 proposed starting structures, and gives none of the values. r²SCAN relaxed them with quicker settings: a 2×2×2 k-mesh, a smearing of 0.2 eV, coarser grids, larger cores for a host's late metals, and plane waves that fade out around 390 eV. r²SCAN's energies are single points at those structures, on a 6×6×5 mesh (interpolated from a coarser one) with that cutoff at 390 eV and a search for lower electronic and magnetic states, and are extrapolated from a smearing of 0.1 eV to none. PBEsol, RPBE and optB86b-vdW gave single points on the coarse mesh, with spin only where r²SCAN has moments and with those structures stretched to each one's own lattice, and take r²SCAN's correction for the mesh. HSE06 did likewise at r²SCAN's lattice, for r²SCAN's lowest form and highest saddle alone, though a hybrid on so coarse a mesh is unreliable in a conductor.", "search": "The potential found 20 forms and tried 106 paths between them. r²SCAN then made 38 relaxations, screened the saddles that could matter by single points, and made 26 climbing-image elastic bands, from bent starts. No saddle's vibrations were calculated. The search lets the guest push out a host atom that stays near, but adds no other defect to the ideal crystal. This is diffusion through the perfect lattice, while in a real film grain boundaries are often much faster.", "definitions": "The migration barrier is the highest saddle of the lowest path found on which the guest can travel without end, over the defect's lowest form. The highest saddle over the guest's own element is the solution energy plus the barrier. The guest comes from body-centred cubic W. A relaxation volume is by how much the defect would swell the crystal at a fixed shape (which the bulk modulus also assumes), and directions are on the conventional cell's three axes.", "known_errors": "Interstitials' barriers in compounds haven't been checked against measurements. In tests, a final mesh 1.6 times as dense moved 9 barriers by 0.01 eV on average (0.4% of their size, and 0.03 eV at most), and 21 vacancies' formation energies by 0.03 eV on average (1.4% of their size, and 0.13 eV at most). Cells of twice the size moved 14 barriers by 0.09 eV on average (3.0% of their size, and 0.39 eV at most), and 12 vacancies' formation energies by 0.07 eV on average (2.3% of their size, and 0.29 eV at most). VASP in our DFT code's place moved 7 barriers by 0.01 eV on average (0.3% of their size, and 0.02 eV at most), and 4 vacancies' formation energies by 0.01 eV on average (0.3% of their size, and 0.02 eV at most). The search can miss a lower path or form. Of 53 routes that a test searched again, twice as hard and with other potentials, 4 ended with a saddle or a resting form over 0.1 eV lower, and 2 with one that much higher, by up to 23% of the barrier. ", "host": {"name": "TiB₂", "structure": "AlB₂ type", "space_group": "P6/mmm (191)", "r²SCAN lattice constants, Å": [3.025, 3.025, 3.222], "r²SCAN bulk modulus, GPa": 263, "supercell": "192 sites, at least 12.1 Å from their images", "formation energy, eV per atom": {"r²SCAN": -1.12, "PBEsol": -1.13, "RPBE": -1.04, "optB86b-vdW": -1.1}, "r²SCAN mean Bader charges, e": {"Ti": 1.54, "B": -0.77}, "r²SCAN chemical potentials, in eV from the pure elements'": {"Ti-rich": {"Ti": 0.0, "B": -1.68}, "B-rich": {"Ti": -3.36, "B": 0.0}}}, "values": {"migration barrier, eV": {"r²SCAN": 1.67, "PBEsol": 2.02, "RPBE": 1.54, "optB86b-vdW": 1.76, "HSE06": 1.77}, "solution energy, eV": {"r²SCAN": 13.26, "PBEsol": 12.76, "RPBE": 12.75, "optB86b-vdW": 12.66}, "highest saddle over the guest's own element, eV": {"r²SCAN": 14.93, "PBEsol": 14.78, "RPBE": 14.29, "optB86b-vdW": 14.43}, "directions": "That barrier is for travel within the (0 0 1) plane or any equivalent.", "migration barrier in all three dimensions (an upper bound), eV": {"r²SCAN": 2.43, "PBEsol": 2.62, "RPBE": 2.21, "optB86b-vdW": 2.48}, "with the guest never resting on a host atom's site": {"lowest such form over the lowest of all, eV": {"r²SCAN": 0.98, "PBEsol": 1.22, "RPBE": 0.91, "optB86b-vdW": 1.05}, "migration barrier from that form, eV": {"r²SCAN": 0.69, "PBEsol": 0.8, "RPBE": 0.63, "optB86b-vdW": 0.71}}, "agreement": "r²SCAN, PBEsol, RPBE and optB86b-vdW put the migration barrier from 1.54 to 2.02 eV, a spread of 29% of r²SCAN's value."}, "rates": {"about": "Each is log₁₀ of a rate in s⁻¹, as ν exp(−E/kT) with that functional's energy. ν is 5.8 THz, the frequency in a sine-shaped well of the limiting hop's r²SCAN height, length and mass. That leaves out the entropy and the number of equivalent hops, which can add two or more decades, and an error of 0.1 eV is 0.75 decades at 400 °C.", "one interstitial's passages over the highest saddle": {"100 °C": {"r²SCAN": -9.9, "PBEsol": -14.5, "RPBE": -8.1, "optB86b-vdW": -11.1}, "400 °C": {"r²SCAN": 0.2, "PBEsol": -2.3, "RPBE": 1.2, "optB86b-vdW": -0.4}, "800 °C": {"r²SCAN": 4.9, "PBEsol": 3.3, "RPBE": 5.5, "optB86b-vdW": 4.5}}}, "the lowest form, in r²SCAN": {"form": "The guest is on a site of Ti, 0.15 Å from its centre. Empty or shared site: Ti (3.2 Å from the guest). An atom of Ti (2.5 Å from the guest) lies off the sites, 1.79 Å from an atom of Ti. An atom of Ti (4.0 Å from the guest) lies off the sites, 1.79 Å from an atom of Ti.", "guest's nearest atoms' distances, Å": {"B": [2.32, 2.33, 2.33, 2.34, 2.4, 2.41, 2.43, 2.45, 2.51, 2.53, 2.55, 2.63], "Ti": [2.48, 2.88, 2.95, 2.96]}, "guest's Bader charge, e": 0.96, "guest's Bader volume, Å³": 12.8, "guest's moment, μB": 0.0, "relaxation volume, Å³": 20.7, "atoms around the guest (x y z from it, Å)": "B 1.37 -0.88 -1.65; B 1.39 -0.88 1.65; B 1.39 0.88 -1.65; B 1.40 0.88 1.66; B -0.15 -1.75 -1.63; B -0.13 -1.75 1.65; B -0.11 1.77 -1.66; B -0.09 1.78 1.68; Ti -2.44 0.43 0.14; B -1.67 -0.87 -1.66; B -1.60 -0.87 1.75; B -1.60 0.91 -1.77; B -1.56 0.93 1.89; Ti 2.88 0.00 0.00; Ti 1.37 2.62 0.00; Ti 1.36 -2.62 0.00; Ti -1.69 -2.57 0.00; Ti -1.59 2.72 0.00; Ti -0.13 0.00 -3.25; Ti -0.10 0.00 3.28"}, "the highest saddle, in r²SCAN": {"on a hop in which": "the guest moves 0.71 Å", "guest's nearest atoms' distances, Å": {"B": [2.05, 2.05, 2.3, 2.3, 2.44, 2.44, 2.45, 2.45], "Ti": [2.18, 2.18, 2.32]}, "guest's Bader charge, e": 0.17, "guest's Bader volume, Å³": 12.8, "guest's moment, μB": 0.0, "relaxation volume, Å³": 26.7, "atoms around the guest (x y z from it, Å)": "B -0.17 0.09 -2.04; B -0.17 0.09 2.04; Ti 1.74 1.30 0.00; Ti -0.26 -2.17 0.00; B 1.35 -0.79 -1.69; B 1.35 -0.79 1.69; Ti -2.02 1.15 0.00; B -0.16 1.81 -1.62; B -0.16 1.81 1.62; B -1.66 -0.78 -1.62; B -1.66 -0.78 1.62; Ti 2.82 -1.64 0.00; B 2.89 0.11 -1.66; B 2.89 0.11 1.66; B 1.34 -2.57 -1.66; B 1.34 -2.57 1.66; B 1.36 2.74 -1.67; B 1.36 2.74 1.68; B -1.70 -2.56 -1.67"}, "path": {"about": "Energies here are r²SCAN's with the quicker settings, over form A, which is the lowest with the final ones. These hops can be repeated without end, and each round advances the guest by 1.51 Å along [1 1 0] on average.", "forms": {"A": {"energy, eV": 0.0, "form": "The guest is on a site of Ti, 0.15 Å from its centre. Empty or shared site: Ti (3.2 Å from the guest). An atom of Ti (2.5 Å from the guest) lies off the sites, 1.79 Å from an atom of Ti. An atom of Ti (4.0 Å from the guest) lies off the sites, 1.79 Å from an atom of Ti."}, "B": {"energy, eV": 0.03, "form": "The guest is on a site of Ti, 0.07 Å from its centre. Empty or shared site: Ti (3.0 Å from the guest). An atom of Ti (3.1 Å from the guest) lies off the sites, 1.79 Å from an atom of Ti. An atom of Ti (3.1 Å from the guest) lies off the sites, 1.79 Å from an atom of Ti."}, "C": {"energy, eV": 0.91, "form": "The guest lies off the sites, 0.95 Å from the nearest. Empty or shared site: Ti (0.9 Å from the guest). An atom of Ti lies off the sites, 1.95 Å from the guest."}, "D": {"energy, eV": 1.59, "form": "The guest lies off the sites, 1.62 Å from the nearest."}}, "hops": [{"from": "B", "to": "A", "in which": "an atom of Ti moves 0.95 Å and an atom of Ti moves 0.89 Å", "top, eV": 0.62}, {"from": "A", "to": "C", "in which": "an atom of Ti moves 1.43 Å", "top, eV": 1.21}, {"from": "C", "to": "D", "in which": "the guest moves 0.71 Å", "top, eV": 1.59}, {"from": "D", "to": "C", "in which": "the guest moves 0.71 Å", "top, eV": 1.59}, {"from": "C", "to": "A", "in which": "an atom of Ti moves 1.43 Å", "top, eV": 1.21}, {"from": "A", "to": "B", "in which": "an atom of Ti moves 0.95 Å and an atom of Ti moves 0.89 Å", "top, eV": 0.62}]}, "run_times": ["r²SCAN relaxation of the perfect supercell, in our DFT code (192 atoms): 76 s on 16 vCPUs (AMD EPYC).", "r²SCAN single points at the full cutoff, on the fine mesh with a search for lower electronic states, and on the coarse mesh, in our DFT code, 7 runs (192 to 193 atoms): 486 to 1,198 s each on 16 vCPUs (AMD EPYC, Intel Xeon).", "single points in PBEsol, RPBE, optB86b-vdW, in our DFT code, 2 runs (192 to 193 atoms): 170 to 1,692 s each on 8 vCPUs (AMD EPYC, Intel Xeon).", "relaxations of a reference crystal or molecule in each functional, in our DFT code, 8 runs (1 to 36 atoms): 4 to 49 s each on 8 vCPUs (AMD EPYC).", "a search for forms and paths with the learned potential PET-OMat-S 1.0, which only proposes structures (193 atoms): 2,180 s on 8 vCPUs (AMD EPYC).", "a stretch of the search for the lowest path, which is many r²SCAN relaxations and elastic bands, in our DFT code, 10 runs (193 atoms): 808 to 4,508 s each on 16 vCPUs (AMD EPYC, Intel Xeon).", "single points in HSE06, in our DFT code (193 atoms): 2,446 s on 32 vCPUs (Intel Xeon)."]}